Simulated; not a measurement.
{"subject": "a clean grain boundary", "material": "NiAl (CsCl type)", "boundary": "Σ3 (112)[1-10] symmetric tilt boundary", "method": "Plane-wave PAW DFT in our DFT code, at 0 K, without vibrations or spin–orbit coupling. The cell is a periodic bicrystal of 44 atoms, with two equivalent boundaries about 13 Å apart. r²SCAN relaxed its atoms (to 0.01 eV/Å, from a shaken start in place of the program's test for saddles) and its third vector, with the other two held at r²SCAN's bulk lattice. The boundary's energy is the bicrystal's excess over the perfect crystal, on the same k-points in the plane. The work of separation is the energy to part one boundary into two faces in 2 times its repeat, so it has no plastic work and no larger reconstruction. The faces are as the cut leaves them, and may keep part of the boundary. They may also be rough, or rebuild within that repeat as they relax. r²SCAN relaxed the faces on a coarser mesh, and their energy is on one as fine as the bicrystal's. The values in PBEsol and RPBE are single points on r²SCAN's structures, scaled evenly to each method's own bulk volume. The bicrystal's mesh has 168 k-points, a Gaussian smearing of 0.15 eV is extrapolated to none, and the smooth cutoff's middle is 480 eV in r²SCAN, 450 eV in PBEsol and 450 eV in RPBE. The search for lower electronic states was on for these energies.", "search": "Potentials only proposed the structures. 1,011 trials, many with annealing, varied the grains' slide and the boundary's number of atoms, in repeats of up to 5 coincidence cells, at the crystal's own composition. Most ran on the learned potential NEP89, and the learned potential PET-MAD ranked the best. The first two searches, which were independent, ended on the same energy. r²SCAN relaxed 2 candidates, and this is the lowest that ended soundly, or the simplest within 0.003 J/m² plus 0.7% of it. The cut is the weakest that the potential found in 497 trials, in the boundary's own repeat and a larger one. It tried flat and wavy cuts, and others from annealing which side each atom goes to, on a fitted count of broken bonds.", "lab_check": "Our energies of conducting compounds' boundaries have no lab check, as we found no usable measurement.", "our_tests": "These are of samples from all our crystals. Of 62 boundaries searched again, about three times as long and from other seeds, 4 fell by 3 to 5% in energy and no other by over 1%. In 30, grains 1.7 times as thick changed the energy by 1.3% on average (at most 6.5%), and the excess volume by 0.03 Å (10% of its mean). Relaxing 13 again, with no symmetry and the program's own tolerances and test for saddles, left 12 within 0.5%, while one grain of the other transformed. On six, VASP's r²SCAN was within 3% of our DFT code's in the work of separation, and in the energy within 4%, or 0.003 J/m² for a twin of 0.02.", "doubts": ["Its work of separation is an upper bound, as a larger repeat or a further search may find a weaker cut."], "geometry": {"relation": "The upper grain is the lower one turned by 180° about the boundary's normal.", "disorientation_deg": 60, "lower_grain's_directions": {"x": "[1-10]", "y": "[11-1]"}, "r²SCAN_lattice_constants_A": [2.864, 2.864, 2.864], "in_series": ["symmetric tilt about [1-10], at 70.5° (the tilt angle, which is 0° on (001))", "symmetric tilt about [-111], at 60° (the tilt angle, which is 0° on (110))", "the misorientation of the (111) twin, on other planes through [1-10], at 90° (the plane's inclination to (111))"]}, "boundary_energy_J_m2": {"r²SCAN": 0.427, "PBEsol": 0.405, "RPBE": 0.356}, "work_of_separation_J_m2": {"r²SCAN": 3.71, "PBEsol": 3.82, "RPBE": 3.02}, "agreement": "The methods agree on the sign of the boundary's energy, and span 17% of r²SCAN's value. The methods agree on the sign of the work of separation, and span 22% of r²SCAN's value.", "r²SCAN_plain_faces": {"about": "r²SCAN relaxed the perfect crystal's slab, 14 Å thick or more and in its smallest repeat, at the flat cut on this plane that the potential found weakest. Where the grains' planes differ, it's the mean of their two slabs. The work to those faces is the work of that cleaving less the boundary's energy.", "work_of_cleaving_the_perfect_crystal_J_m2": 4.35, "work_of_separation_to_those_faces_J_m2": 3.92}, "r²SCAN_form": {"about": "A bond joins unlike atoms within 3.1 Å, so any between like atoms go uncounted. An atom is disturbed if its nearest shells, of twelve or more atoms, lie, as a root mean square, over a tenth of the shortest bond from their places in either grain. A hole's radius is the distance from its middle to the nearest nucleus. Counts are for one boundary.", "excess_volume_A3_per_A2": 0.12, "repeat_in_coincidence_cells": 1, "repeat's_area_A2": 20.1, "the_boundary's_plane_is": "a mirror", "disturbed_atoms_per_nm2": 29.9, "net_bonds_missing_per_nm2": 10.0, "bonds_cut_in_separation_per_nm2": 29.9, "shortest_distances_A": {"bicrystal": {"Al–Al": 2.61, "Al–Ni": 2.43, "Ni–Ni": 2.52}, "bulk": {"Al–Al": 2.86, "Al–Ni": 2.48, "Ni–Ni": 2.86}}, "roomiest_hole's_radius_A": {"bicrystal": 1.81, "bulk": 1.6}}, "r²SCAN_sites": {"about": "The 4 most disturbed of the boundary's unlike sites, and then the bulk's.", "columns": ["element", "height_over_the_boundary_A", "in_each_repeat", "bonds", "shortest_bond_A", "mean_bond_A", "voronoi_volume_A3"], "rows": [["Al", 0.0, 1, 8, 2.48, 2.51, 12.3], ["Ni", 0.0, 1, 8, 2.48, 2.53, 12.3], ["Al", 1.31, 2, 7, 2.43, 2.48, 12.1], ["Ni", 1.26, 2, 7, 2.45, 2.48, 12.0], ["Ni", "bulk", null, 8, 2.48, 2.48, 11.7], ["Al", "bulk", null, 8, 2.48, 2.48, 11.7]]}, "r²SCAN_structure": {"about": "The relaxed bicrystal, in Cartesian Å. One boundary lies at z = 12.98, and the other at about 0.", "cell": [[4.05, 0.0, 0.0], [0.0, 4.96, 0.0], [0.0, 0.0, 25.951]], "atoms": ["Al 3.04 0.83 0.00", "Ni 3.04 3.32 0.00", "Ni 1.01 4.93 1.26", "Al 1.01 2.48 1.31", "Ni 3.04 1.65 2.35", "Al 3.04 4.14 2.38", "Al 1.01 0.83 3.56", "Ni 1.01 3.33 3.58", "Al 3.04 2.49 4.73", "Ni 3.04 0.01 4.73", "Ni 1.01 1.67 5.88", "Al 1.01 4.14 5.91", "Al 3.04 0.82 7.06", "Ni 3.04 3.29 7.09", "Ni 1.01 4.95 8.24", "Al 1.01 2.47 8.25", "Ni 3.04 1.64 9.39", "Al 3.04 4.13 9.41", "Al 1.01 0.82 10.59", "Ni 1.01 3.31 10.62", "Al 3.04 2.48 11.67", "Ni 3.04 0.03 11.72", "Al 1.01 4.13 12.98", "Ni 1.01 1.64 12.98", "Ni 3.04 0.03 14.24", "Al 3.04 2.48 14.28", "Ni 1.01 3.31 15.33", "Al 1.01 0.82 15.36", "Al 3.04 4.13 16.54", "Ni 3.04 1.64 16.56", "Al 1.01 2.47 17.70", "Ni 1.01 4.95 17.71", "Ni 3.04 3.29 18.86", "Al 3.04 0.82 18.89", "Al 1.01 4.14 20.04", "Ni 1.01 1.67 20.07", "Ni 3.04 0.01 21.22", "Al 3.04 2.49 21.23", "Ni 1.01 3.33 22.37", "Al 1.01 0.83 22.39", "Al 3.04 4.14 23.57", "Ni 3.04 1.65 23.60", "Al 1.01 2.48 24.65", "Ni 1.01 4.93 24.69"]}, "run_times": ["search for the boundary's low forms, on the learned potential NEP89 (in LAMMPS) and the learned potential PET-MAD, 2 runs: 466 to 491 s each on 16 vCPUs (AMD EPYC).", "r²SCAN relaxation of the bulk, in our DFT code (2 atoms): 13 s on 16 vCPUs (AMD EPYC).", "r²SCAN relaxation of one form of the boundary, with single points of it and of the perfect crystal, in our DFT code, 2 runs (44 to 48 atoms): 68 to 100 s each on 16 vCPUs (AMD EPYC).", "choice of the supercell (176 atoms): 2 s on 16 vCPUs (AMD EPYC).", "r²SCAN relaxation of the boundary's supercell, in our DFT code, 2 runs (176 atoms): 29 to 75 s each on 16 vCPUs (AMD EPYC).", "search for the weakest cut, on the learned potential PET-MAD, 2 runs (44 to 88 atoms): 33 to 80 s each on 16 vCPUs (AMD EPYC).", "r²SCAN relaxation and single point of the cleaved cell, in our DFT code (44 atoms): 199 s on 16 vCPUs (AMD EPYC).", "r²SCAN single points of the bicrystal and the perfect crystal, in our DFT code (22 atoms): 195 s on 16 vCPUs (AMD EPYC).", "search for the weakest cut, by annealing on broken bonds and then on the learned potential PET-MAD, 2 runs (44 to 88 atoms): 89 to 104 s each on 16 vCPUs (AMD EPYC, Intel Xeon).", "r²SCAN relaxation and single point of the cleaved cell, in our DFT code, 2 runs (24 to 88 atoms): 17 to 36 s each on one H100.", "PBEsol relaxation of the bulk, in our DFT code (2 atoms): 12 s on 16 vCPUs (AMD EPYC).", "PBEsol single points of the bicrystal and the perfect crystal, in our DFT code (44 atoms): 143 s on 16 vCPUs (AMD EPYC).", "PBEsol single point of the cleaved cell, in our DFT code (88 atoms): 19 s on one H100.", "RPBE relaxation of the bulk, in our DFT code (2 atoms): 17 s on 16 vCPUs (AMD EPYC).", "RPBE single points of the bicrystal and the perfect crystal, in our DFT code (22 atoms): 93 s on 16 vCPUs (AMD EPYC).", "RPBE single point of the cleaved cell, in our DFT code (88 atoms): 18 s on one H100.", "search for the perfect crystal's weakest flat cut, on the learned potential PET-MAD (24 atoms): 22 s on 8 vCPUs (AMD EPYC)."]}